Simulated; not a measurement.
{"series": "Adsorption of tBuNH2 on monoclinic HfO₂(-111)", "what_changes": "how the surface is ended", "about": "These values are gathered from the members' own records, and the series may have further members that aren't given here. A pair of members is compared in the methods that have both. The methods disagree on it if two put it in opposite orders, each by more than any stated margin, and it's otherwise too close to tell if one is within that margin. Signs are counted likewise. A percentage is null where the mean size is within the margin. Agreement between methods doesn't show that they're right.", "quantities": [{"quantity": "adsorption energy, in eV", "methods_and_checks": ["Plane-wave PAW DFT, with one adsorbate in a periodic slab's cell. A learned potential proposed the poses, r²SCAN+rVV10 relaxed the best, and the other functionals took its lowest structure, which they relaxed again on metals and left as it was elsewhere, so another form may be lower in them. Each value is for the lowest structure found in which the adsorbate stays whole, counted from the clean slab and the free adsorbate, and is negative for binding. A member that reacted in every start, or in effect in its lowest structure, is missing. Reactions weren't searched for and no barrier was calculated, so a member with no remark on a lower product may be only metastable too. Members can also differ in their cell, as each one's coverage shows, and unlike surfaces in their slab's thickness and in how fully they're ended."], "members": [{"member": "bare monoclinic HfO₂(-111)", "note": "0.8 per nm²; N bonded to the surface's Hf at 2.36 Å, hydrogen-bonded", "r²SCAN+rVV10": -1.76, "rev-vdW-DF2": -1.53, "RPBE-D3": -1.52, "HSE06-D3": -1.81, "ωB97M-V": -1.81}, {"member": "fluorinated monoclinic HfO₂(-111), with 18.3 F per nm²", "note": "0.8 per nm²; N bonded to the surface's Hf at 2.34 Å, hydrogen-bonded, with 1 Hf–F bond of the slab opened; counted from a metastable form of the clean slab; its class is unchecked against measurements", "r²SCAN+rVV10": -1.54, "rev-vdW-DF2": -1.26, "RPBE-D3": -1.01, "HSE06-D3": -1.54, "ωB97M-V": -1.64}, {"member": "hydroxylated monoclinic HfO₂(-111), with 2.3 terminal OH and 2.3 bridging OH per nm²", "note": "0.8 per nm²; N bonded to the surface's Hf at 2.41 Å, hydrogen-bonded; its class is unchecked against measurements", "r²SCAN+rVV10": -1.61, "rev-vdW-DF2": -1.38, "RPBE-D3": -1.4, "HSE06-D3": -1.64, "ωB97M-V": -1.66}], "agreement": {"margin": 0.05, "all methods": {"on_each_member's_sign": {"agree": 3, "disagree": 0}, "on_each_pair's_order": {"agree": 2, "disagree": 0, "too_close_to_tell": 1}}, "rev-vdW-DF2 against r²SCAN+rVV10": {"on_each_member's_sign": {"agree": 3, "disagree": 0}, "on_each_pair's_order": {"agree": 3, "disagree": 0}, "mean_difference": 0.247, "mean_absolute_difference_as_percent_of_the_mean_size": 15.1, "mean_absolute_difference_in_changes_between_members_as_percent_of_their_mean_size": 22.7}, "RPBE-D3 against r²SCAN+rVV10": {"on_each_member's_sign": {"agree": 3, "disagree": 0}, "on_each_pair's_order": {"agree": 3, "disagree": 0}, "mean_difference": 0.327, "mean_absolute_difference_as_percent_of_the_mean_size": 20.0, "mean_absolute_difference_in_changes_between_members_as_percent_of_their_mean_size": 145.5}, "HSE06-D3 against r²SCAN+rVV10": {"on_each_member's_sign": {"agree": 3, "disagree": 0}, "on_each_pair's_order": {"agree": 3, "disagree": 0}, "mean_difference": -0.0267, "mean_absolute_difference_as_percent_of_the_mean_size": 1.6, "mean_absolute_difference_in_changes_between_members_as_percent_of_their_mean_size": 22.7}, "ωB97M-V against r²SCAN+rVV10": {"on_each_member's_sign": {"agree": 3, "disagree": 0}, "on_each_pair's_order": {"agree": 2, "disagree": 0, "too_close_to_tell": 1}, "mean_difference": -0.0667, "mean_absolute_difference_as_percent_of_the_mean_size": 4.1, "mean_absolute_difference_in_changes_between_members_as_percent_of_their_mean_size": 22.7}}}]}